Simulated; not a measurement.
{"reaction": "PtH(CH3)(cod) + H2 → PtH2(cod) + CH4", "what": "Hydrogenolysis in the gas: one H of H2 takes the place of CH3 on Pt, and that leaves with the other.", "abbreviations": {"cod": "1,5-cyclooctadiene, C8H12"}, "about": "One reaction of two uncharged molecules in the gas. The first is a precursor for atomic layer or chemical vapour deposition, a fragment of one or the product of its earlier exchanges, and the other a co-reactant, etchant, by-product or radical that it may meet. Such reactions run where doses overlap, and are only analogues of those on a surface. The reaction was listed by rule, so the same pair may react faster in another way, and its molecules may never have been made. Each is taken as a monomer, though some, such as BH3 and many of Al's, dimerise. Formulas show which atoms are joined, and no multiple bonds.", "method": {"program": "PySCF 2.15.1, in Gaussian basis sets with density fitting. Elements beyond Kr have scalar-relativistic core potentials, and lighter ones no relativity.", "search": "The learned potential OrbMol-v2 searched each molecule's shapes, conformers and spins. It sought the path from random guesses with the bonds half made, and by drawing the free molecules together, and followed each saddle down on both sides. Isomers of one complex are taken to interconvert freely.", "structures": "The lowest few forms of each molecule and the lowest path's saddles were relaxed in ωB97X-D3(BJ), in def2-TZVP with def2-SVP on C and H. So were that path's intermediates, and the reactants' complex and the deepest one where the potential binds them by over 34 kJ/mol, in one whole spin. That functional also gave the harmonic vibrations (by finite differences), the dipoles, the Mayer bond orders and the Hirshfeld charges, whose free atoms are spherical, spin-restricted Hartree–Fock ones.", "energies": "Single points on those structures in def2-TZVPD, with no counterpoise correction. ωB97M-V is the main method, and each molecule has the spin that is lowest in it. Open shells are unrestricted, and so is a singlet saddle, pair's complex or molecule with a partly filled d shell, where ωB97X-D3(BJ) finds that lower. Those states were tested for stability only in that functional, from which the others start. The d⁰ molecules of Cr, Ru and Os were tested too, unless a doubt says otherwise, but are taken as open shells only where all four functionals prefer that by 8 kJ/mol or more, since exact exchange favours it. Other singlet molecules are restricted and untested. r²SCAN has no exact exchange, and usually puts barriers too low. Spin–orbit coupling is left out, but for the levels of free O, OH and halogen atoms, which are from separate first-order PBE0 runs in our DFT code.", "thermal_terms": "Ideal gases at 1 bar, of rigid rotors with unscaled harmonic vibrations, each in one conformer. The entropy of modes under about 100 cm⁻¹ is damped by Grimme's formula. All the methods share these terms.", "rates": "Transition-state theory from the free reactants over each saddle, with Eckart's tunnelling. That is in series with their meeting, as hard spheres 5 Å across, and with the products' parting, by detailed balance with such a meeting (or for a single product, with its falling apart at kT/h). They're forward rates, in the limit of high pressure, with any complex in a steady state. An error of 10 kJ/mol changes one eightfold at 300 °C. The shared entropies' error can be tenfold too, and isn't in the spread."}, "known_errors": ["Against measurements on small molecules, ωB97M-V missed three of our five marks. Its reaction enthalpies are off by 7 kJ/mol on average (8%) in 27 cases with no transition metal, which passed, and by 20 (24%) in 14 with one, which missed. Its 16 rates of abstraction are off threefold on average, which passed. Its 12 other rates are off twentyfold, and their changes between like cases by 106%, which missed. The worst are its only two of transition metals: Ti(NMe2)4 with NH3 is ten million times too slow, for no known reason, and Fe(CO)4 with H2, which changes spin, 20,000 times too fast. Its 20 activation energies are off by 7 kJ/mol (42%), which missed. In that order CCSD(T), which lacks that Ti case, is off by 6%, 16%, elevenfold, eightfold and 21%. Four more cases have no calculated rate. Nearly all the rates are of silanes and germanes, and none is of Mo, W, Ru, Rh or Ir, nor of an exchange between centres, a silylation, an addition to an oxo or a transfer of O.", "In 47 random cases with a rate, most of them small, a separate search from other random starts gave one over ten times higher in 1 (2%), by 300,000 times, and over ten times lower in 2.", "DFT refines only the potential's lowest saddle for a stage, unless that fails. "], "molecules": {"PtH(CH3)(cod)": {"spin": "singlet", "reacting_bonds": ["Pt–C 2.06 Å, order 0.91"], "charges_e": ["Pt +0.27"], "dipole_D": 4.08, "symmetry_number": 1}, "H2": {"spin": "singlet", "reacting_bonds": ["H–H 0.76 Å, order 1.00"], "dipole_D": 0.0, "symmetry_number": 2}, "PtH2(cod)": {"spin": "singlet", "reacting_bonds": ["Pt–H 1.59 Å, order 0.91"], "charges_e": ["Pt +0.17"], "dipole_D": 4.55, "symmetry_number": 2}, "CH4": {"spin": "singlet", "reacting_bonds": ["H–C 1.10 Å, order 1.00"], "dipole_D": 0.0, "symmetry_number": 12}}, "reaction_enthalpy_at_298_K_kJ_mol": {"ωB97M-V": -59.4, "PW6B95-D3(BJ)": -58.9, "PBE0-D3(BJ)": -58.4, "r²SCAN-D4": -55.4, "range": "4.0 kJ/mol, 7% of their mean size", "signs": "agree"}, "of_which_zero_point_kJ_mol": 15.4, "reaction_entropy_at_298_K_J_mol_K": 15.5, "ωB97M-V_reaction_free_energy_at_1_bar_kJ_mol": {"100 °C": -65.3, "200 °C": -66.6, "300 °C": -67.5, "400 °C": -68.2}, "paths": [{"whole_spin": "singlet", "tries": 176, "path": "The lowest found. A lower one may exist.", "stages": [{"imaginary_mode_cm-1": "591i", "enthalpy_over_the_free_reactants_at_298_K_kJ_mol": {"ωB97M-V": 78.4, "PW6B95-D3(BJ)": 92.7, "PBE0-D3(BJ)": 72.7, "r²SCAN-D4": 73.8, "range": "20.0 kJ/mol, 25% of their mean size", "signs": "agree"}, "of_which_zero_point_kJ_mol": 13.9, "entropy_at_298_K_J_mol_K": -130.2, "parting": ["Pt–C 2.17 Å, order 0.80", "H–H 1.08 Å, order 0.41"], "forming": ["Pt–H 1.67 Å, order 0.50", "H–C 2.72 Å, order 0.00"], "other_bonds_between_the_two": ["Pt–H 1.66 Å, order 0.54"], "charge_on_the_first_reactants_atoms_e": 0.02, "structure_Å": "Pt 0.00 0.00 0.00; C 1.54 1.16 -0.99; H 2.13 0.55 -1.68; H 1.12 1.99 -1.58; H 2.23 1.59 -0.25; C -0.36 -0.63 2.04; H 0.05 -1.63 2.21; C 0.60 0.44 2.00; H 1.64 0.15 2.14; C 0.27 1.87 2.44; H 1.17 2.32 2.88; H -0.47 1.84 3.25; C -0.21 2.77 1.29; H -0.80 3.62 1.68; H 0.67 3.22 0.79; C -1.00 2.06 0.21; H -0.96 2.49 -0.79; C -1.99 1.12 0.45; H -2.64 0.85 -0.39; C -2.50 0.75 1.84; H -3.58 0.56 1.77; H -2.40 1.63 2.49; C -1.81 -0.47 2.46; H -2.34 -1.38 2.15; H -1.89 -0.43 3.57; H 1.13 -1.05 -0.13; H -0.55 -0.51 -1.48; H -1.00 -1.13 -0.72"}, {"saddle_between": "an intermediate that of the reacting bonds has only the old Pt–C and the new Pt–H and the products' complex, by descents in DFT", "imaginary_mode_cm-1": "952i", "enthalpy_over_the_free_reactants_at_298_K_kJ_mol": {"ωB97M-V": 99.3, "PW6B95-D3(BJ)": 113.5, "PBE0-D3(BJ)": 93.0, "r²SCAN-D4": 93.6, "range": "20.5 kJ/mol, 21% of their mean size", "signs": "agree"}, "of_which_zero_point_kJ_mol": 14.4, "entropy_at_298_K_J_mol_K": -123.4, "parting": ["Pt–C 2.27 Å, order 0.51", "H–H 2.25 Å, order 0.00"], "forming": ["Pt–H 1.63 Å, order 0.79", "H–C 1.53 Å, order 0.38"], "other_bonds_between_the_two": ["Pt–H 1.61 Å, order 0.57"], "charge_on_the_first_reactants_atoms_e": 0.1, "structure_Å": "Pt 0.00 0.00 0.00; C -1.18 -1.13 -1.57; H -0.61 -1.67 -2.34; H -1.64 -1.87 -0.90; H -1.98 -0.55 -2.06; C -1.88 1.26 0.33; H -2.33 1.34 -0.67; C -0.78 2.07 0.57; H -0.45 2.74 -0.23; C -0.21 2.37 1.95; H -0.81 3.18 2.41; H 0.80 2.77 1.80; C -0.14 1.16 2.89; H 0.66 1.33 3.62; H -1.06 1.06 3.48; C 0.14 -0.17 2.17; H 1.10 -0.63 2.41; C -0.88 -1.05 1.73; H -0.61 -2.11 1.67; C -2.37 -0.77 1.80; H -2.76 -1.02 2.81; H -2.87 -1.47 1.11; C -2.75 0.66 1.42; H -2.73 1.32 2.30; H -3.80 0.68 1.07; H 1.12 -1.06 -0.20; H -0.15 0.01 -1.60; H 1.35 0.89 -0.18"}], "lowest_complexes_found": [{"what": "an intermediate that of the reacting bonds has only the old Pt–C and the new Pt–H", "enthalpy_over_the_free_reactants_at_298_K_kJ_mol": {"ωB97M-V": 31.2, "PW6B95-D3(BJ)": 46.6, "PBE0-D3(BJ)": 32.3, "r²SCAN-D4": 30.0, "range": "16.6 kJ/mol, 47% of their mean size", "signs": "agree"}, "entropy_at_298_K_J_mol_K": -129.8, "parting": ["Pt–C 2.16 Å, order 0.77", "H–H 2.08 Å, order 0.04"], "forming": ["Pt–H 1.62 Å, order 0.76", "H–C 2.50 Å, order 0.00"], "other_bonds_between_the_two": ["Pt–H 1.56 Å, order 0.84"], "charge_on_the_first_reactants_atoms_e": 0.15}]}], "rates": {"°C": [100, 200, 300, 400], "log10_rate_constant_cm3_per_molecule_and_s": {"ωB97M-V": [-26.5, -23.6, -21.6, -20.3], "PW6B95-D3(BJ)": [-28.5, -25.1, -22.9, -21.4], "PBE0-D3(BJ)": [-25.6, -22.9, -21.1, -19.8], "r²SCAN-D4": [-25.7, -22.9, -21.1, -19.8], "range": [2.9, 2.2, 1.8, 1.6]}, "ωB97M-V_log10_chance_per_collision": [-17.7, -14.8, -12.9, -11.6], "ωB97M-V_limited_at_300_°C_by": "a saddle", "ωB97M-V_tunnelling_factor_at_the_highest_saddle": [1.9, 1.5, 1.3, 1.2]}, "run_times": ["search over shapes, conformers and spins, with the learned potential OrbMol-v2 (26 atoms): 114 s on 16 vCPUs (Intel Xeon).", "ωB97X-D3(BJ) relaxations and vibrations, and single points in four functionals, in PySCF, 2 runs (23 to 26 atoms): 1,643 to 2,354 s each on 8 vCPUs (AMD EPYC).", "search over shapes, conformers and spins, with the learned potential OrbMol-v2, 3 runs (2 to 23 atoms): 9 to 60 s each on 4 vCPUs (Intel Xeon).", "ωB97X-D3(BJ) relaxations and vibrations, and single points in four functionals, in PySCF, 2 runs (2 to 5 atoms): 8 to 15 s each on 4 vCPUs (AMD EPYC).", "search for a reaction's path, with the learned potential OrbMol-v2, 2 runs (28 atoms): 1,191 to 1,225 s each on 16 vCPUs (AMD EPYC).", "ωB97X-D3(BJ) saddle search and vibrations, and single points in four functionals, in PySCF, 2 runs (28 atoms): 3,839 to 7,308 s each on 8 vCPUs (Intel Xeon).", "ωB97X-D3(BJ) relaxation of a complex, its vibrations, and single points in four functionals, in PySCF (28 atoms): 3,927 s on 8 vCPUs (AMD EPYC)."]}